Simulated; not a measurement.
{"subject": "a clean grain boundary", "material": "C (diamond)", "boundary": "Σ9 (771)/(-5-57)[1-10] asymmetric tilt boundary", "method": "Plane-wave PAW DFT in our DFT code, at 0 K, without vibrations or spin–orbit coupling. The cell is a periodic bicrystal of 234 atoms, with two equivalent boundaries about 11 Å apart. r²SCAN relaxed its atoms (to 0.01 eV/Å, from a shaken start in place of the program's test for saddles) and its third vector, with the other two held at r²SCAN's bulk lattice. The boundary's energy is the bicrystal's excess over the perfect crystal, on the same k-points in the plane. The work of separation is the energy to part one boundary into two faces in the same repeat, so it has no plastic work and no larger reconstruction. The faces are as the cut leaves them, and may keep part of the boundary. r²SCAN relaxed the faces on a coarser mesh, and their energy is on the bicrystal's. The values in HSE06 and PBEsol are single points on r²SCAN's structures, scaled evenly to each method's own bulk volume. The bicrystal's mesh has 7 k-points (5 in HSE06), a Gaussian smearing of 0.01 eV is extrapolated to none, and the smooth cutoff's middle is 450 eV in r²SCAN, 390 eV in HSE06 and 450 eV in PBEsol. The search for lower electronic states was on for these energies.", "search": "Potentials only proposed the structures. 3,794 trials, many with annealing, varied the grains' slide and the boundary's number of atoms, in repeats of up to 2 coincidence cells. Most ran on Tersoff's and Kumagai's potentials for silicon, scaled to this lattice, and the learned potential PET-MAD ranked the best. The first two searches, which were independent, did not end on the same energy. r²SCAN relaxed 5 candidates, and this is the lowest that ended soundly, or the simplest within 0.003 J/m² plus 0.7% of it. The cut is the weakest that the potential found among 150 flat and wavy ones, with the two weakest compared in r²SCAN.", "lab_check": "Our energies of semiconductors' boundaries have no lab check, as we found no usable measurement in Si or Ge.", "our_tests": "These are of samples from all our crystals. Of 62 boundaries searched again, about three times as long and from other seeds, 4 fell by 3 to 5% in energy and no other by over 1%. In 30, grains 1.7 times as thick changed the energy by 1.3% on average (at most 6.5%), and the excess volume by 0.03 Å (10% of its mean). Relaxing 13 again, with no symmetry and the program's own tolerances and test for saddles, left 12 within 0.5%, while one grain of the other transformed. On six, VASP's r²SCAN was within 3% of our DFT code's in the work of separation, and in the energy within 4%, or 0.003 J/m² for a twin of 0.02.", "doubts": ["Its work of separation is an upper bound, as a larger repeat or a further search may find a weaker cut.", "Some of these results are doubtful; see the notes after them."], "geometry": {"disorientation_deg": 38.9, "lower_grain's_directions": {"x": "[1-10]", "y": "[1 1 -14]"}, "r²SCAN_lattice_constants_A": [3.56, 3.56, 3.56], "in_series": ["the misorientation of the (114) twin, on other planes through [1-10], at 64.8° (the plane's inclination to (114))"]}, "boundary_energy_J_m2": {"r²SCAN": 2.904, "HSE06": 2.982, "PBEsol": 2.778}, "work_of_separation_J_m2": {"r²SCAN": 6.99, "HSE06": 7.6, "PBEsol": 7.61}, "agreement": "The methods agree on the sign of the boundary's energy, and span 7% of r²SCAN's value. The methods agree on the sign of the work of separation, and span 9% of r²SCAN's value.", "r²SCAN_plain_faces": {"about": "r²SCAN relaxed the perfect crystal's slab, 14 Å thick or more and in its smallest repeat, at the flat cut on this plane that the potential found weakest. Where the grains' planes differ, it's the mean of their two slabs. The work to those faces is the work of that cleaving less the boundary's energy.", "work_of_cleaving_the_perfect_crystal_J_m2": 10.45, "work_of_separation_to_those_faces_J_m2": 7.54}, "r²SCAN_form": {"about": "A bond joins atoms within 1.93 Å. An atom is disturbed if its nearest shells, of twelve or more atoms, lie, as a root mean square, over a tenth of the shortest bond from their places in either grain. A hole's radius is the distance from its middle to the nearest nucleus. Counts are for one boundary.", "excess_volume_A3_per_A2": 0.14, "repeat_in_coincidence_cells": 2, "repeat's_area_A2": 63.1, "the_boundary's_plane_is": "no mirror or glide plane", "disturbed_atoms_per_nm2": 93.6, "net_bonds_missing_per_nm2": 1.6, "bonds_cut_in_separation_per_nm2": 25.4, "shortest_distances_A": {"bicrystal": {"C–C": 1.44}, "bulk": {"C–C": 1.54}}, "roomiest_hole's_radius_A": {"bicrystal": 1.85, "bulk": 1.54}}, "r²SCAN_sites": {"about": "The 12 most disturbed of the boundary's unlike sites, and then the bulk's.", "columns": ["element", "height_over_the_boundary_A", "in_each_repeat", "bonds", "shortest_bond_A", "mean_bond_A", "voronoi_volume_A3", "bader_charge_e"], "rows": [["C", 0.99, 1, 4, 1.57, 1.61, 6.6, -0.02], ["C", -0.55, 1, 4, 1.44, 1.54, 5.5, 0.03], ["C", 1.02, 1, 4, 1.53, 1.6, 6.6, -0.04], ["C", -0.86, 1, 3, 1.5, 1.52, 6.8, -0.07], ["C", -1.43, 1, 4, 1.5, 1.56, 6.1, -0.06], ["C", -0.67, 1, 4, 1.49, 1.54, 5.7, 0.0], ["C", -0.67, 1, 4, 1.49, 1.55, 5.7, 0.0], ["C", 0.84, 1, 3, 1.49, 1.53, 7.0, -0.07], ["C", -1.45, 1, 4, 1.5, 1.56, 5.9, -0.06], ["C", 0.62, 1, 4, 1.5, 1.54, 5.7, -0.01], ["C", 0.62, 1, 4, 1.5, 1.54, 5.7, 0.0], ["C", -1.39, 1, 4, 1.53, 1.59, 6.0, 0.02], ["C", "bulk", null, 4, 1.54, 1.54, 5.6, 0.0]]}, "band_edges_eV": {"about": "The bicrystal's levels are of its sampled k-points alone, which can miss their extremes by tenths of an eV, and a level within about 0.05 eV of an edge can't be told from it. The grains' edges are the perfect crystal's, aligned by the potentials at the atoms in their middles, and where the grains differ, the edge nearer to midgap is taken, and their offset alone narrows the cell's gap. A level beyond its edge, or a gap wider than the crystal's, comes from that sampling or the thin grains, and means only that no level was found in the gap there.", "r²SCAN": {"gap": 2.34, "the_perfect_crystal's_gap": 4.36, "highest_filled_level_over_the_valence_edge": -0.32, "lowest_empty_level_over_the_conduction_edge": -2.13, "upper_grain's_edges_over_the_lower's": -0.21}, "HSE06": {"gap": 3.23, "the_perfect_crystal's_gap": 5.36, "highest_filled_level_over_the_valence_edge": -0.28, "lowest_empty_level_over_the_conduction_edge": -2.21, "upper_grain's_edges_over_the_lower's": -0.2}, "PBEsol": {"gap": 2.17, "the_perfect_crystal's_gap": 4.04, "highest_filled_level_over_the_valence_edge": -0.31, "lowest_empty_level_over_the_conduction_edge": -1.98, "upper_grain's_edges_over_the_lower's": -0.21}}, "r²SCAN_other_forms": [{"repeat_in_coincidence_cells": 2, "boundary_energy_J_m2": 2.877, "excess_volume_A3_per_A2": 0.13}, {"repeat_in_coincidence_cells": 2, "boundary_energy_J_m2": 3.097, "excess_volume_A3_per_A2": 0.15}], "r²SCAN_structure": {"about": "The relaxed bicrystal, in Cartesian Å. One boundary lies at z = 10.61, and the other at about 1.", "cell": [[5.035, 0.0, 0.0], [-1.259, 12.524, 0.0], [-2.516, -0.424, 21.215]], "atoms": ["C 3.18 9.52 0.07", "C 0.57 9.61 0.10", "C 1.89 5.23 0.19", "C 4.41 5.21 0.21", "C 0.63 4.32 0.32", "C 3.15 4.32 0.32", "C 4.40 1.41 1.00", "C 1.89 1.42 1.00", "C 0.60 7.20 1.18", "C 3.19 7.15 1.20", "C 1.89 6.32 1.24", "C -0.63 11.81 1.29", "C 1.88 11.80 1.30", "C -0.62 6.25 1.32", "C 3.16 9.76 1.49", "C 0.63 0.74 1.60", "C 3.14 0.74 1.61", "C 0.63 3.58 1.63", "C 3.14 3.59 1.63", "C 4.40 2.74 1.77", "C 1.89 2.74 1.77", "C 0.62 11.15 1.79", "C 3.14 11.18 1.89", "C 0.63 8.21 2.32", "C 2.03 9.00 2.37", "C -0.76 9.00 2.39", "C 3.15 8.02 2.52", "C 1.88 5.53 2.66", "C -0.62 5.50 2.68", "C 0.63 4.63 2.77", "C 3.14 4.63 2.77", "C 0.63 1.19 3.12", "C 3.15 1.19 3.13", "C 4.40 2.07 3.14", "C 1.89 2.07 3.14", "C 0.63 10.81 3.31", "C 3.14 10.90 3.42", "C 1.91 9.98 3.52", "C -0.65 9.99 3.53", "C 0.63 7.41 3.73", "C 3.15 7.32 3.80", "C 1.88 6.50 3.85", "C -0.62 6.50 3.85", "C 0.63 3.90 4.15", "C 3.14 3.90 4.15", "C -0.63 3.03 4.26", "C 1.89 3.03 4.26", "C 0.63 0.31 4.41", "C 3.14 0.31 4.42", "C 0.63 11.95 4.48", "C 3.14 11.96 4.52", "C 1.89 9.27 4.84", "C -0.63 9.27 4.85", "C 0.63 8.39 4.92", "C 3.15 8.38 4.93", "C 1.88 5.76 5.20", "C -0.62 5.76 5.20", "C 0.63 4.89 5.29", "C 3.15 4.90 5.29", "C -0.63 2.23 5.56", "C 1.89 2.23 5.57", "C 0.63 1.33 5.64", "C 3.14 1.33 5.66", "C 0.63 11.19 5.89", "C 3.14 11.20 5.91", "C 1.89 10.30 5.97", "C -0.63 10.30 5.98", "C 0.63 7.62 6.25", "C 3.15 7.63 6.25", "C -0.64 6.76 6.35", "C 1.90 6.76 6.35", "C 0.63 4.14 6.61", "C 3.15 4.13 6.63", "C -0.63 3.25 6.70", "C 1.89 3.26 6.70", "C 0.63 0.56 7.02", "C 3.15 0.58 7.06", "C 0.63 12.21 7.12", "C -1.89 12.21 7.13", "C 1.89 9.50 7.28", "C -0.63 9.49 7.29", "C 0.63 8.62 7.40", "C 3.14 8.62 7.40", "C -0.64 6.03 7.69", "C 1.90 6.02 7.70", "C 0.63 5.20 7.74", "C 3.15 5.11 7.82", "C -0.61 2.54 8.01", "C 1.87 2.54 8.02", "C 0.63 1.62 8.13", "C 3.15 1.71 8.24", "C 1.89 10.46 8.40", "C -0.63 10.46 8.41", "C 0.63 11.33 8.42", "C -1.89 11.33 8.42", "C 0.63 7.89 8.77", "C 3.14 7.90 8.77", "C -0.64 7.02 8.87", "C 1.89 7.00 8.89", "C 0.62 4.51 9.03", "C -0.50 3.52 9.16", "C 1.75 3.53 9.18", "C 3.15 4.31 9.22", "C 0.63 1.35 9.66", "C 3.15 1.37 9.75", "C 1.89 9.79 9.77", "C -0.63 9.79 9.77", "C 0.63 8.94 9.91", "C -1.89 8.94 9.91", "C 0.64 11.79 9.94", "C -1.89 11.78 9.94", "C 0.62 2.77 10.05", "C -0.64 6.27 10.22", "C 1.90 0.73 10.25", "C -0.63 0.71 10.25", "C 1.89 6.21 10.30", "C 0.59 5.37 10.34", "C 3.18 5.33 10.37", "C 1.89 11.11 10.54", "C -0.63 11.11 10.54", "C 0.63 8.20 11.22", "C -1.89 8.20 11.22", "C -0.63 7.32 11.34", "C 1.89 7.30 11.35", "C 3.20 2.91 11.45", "C 0.59 3.01 11.47", "C -1.48 4.43 11.60", "C 0.22 4.48 11.63", "C 1.88 0.87 11.78", "C -0.61 0.83 11.79", "C 1.90 2.40 12.06", "C 1.89 11.20 12.08", "C -0.62 11.20 12.08", "C -0.63 2.30 12.08", "C 3.15 0.21 12.39", "C 0.64 0.20 12.40", "C 0.63 9.02 12.56", "C -1.89 9.03 12.56", "C -1.89 10.56 12.70", "C 0.63 10.56 12.70", "C -0.63 6.99 12.86", "C 1.89 6.98 12.86", "C -1.86 4.79 13.12", "C 0.59 4.82 13.13", "C -0.63 8.47 13.24", "C 1.89 8.46 13.25", "C -1.88 6.31 13.42", "C 0.62 6.32 13.43", "C 1.89 2.64 13.56", "C -0.63 2.62 13.58", "C 1.89 4.17 13.73", "C -0.63 4.16 13.82", "C 3.15 0.47 13.91", "C 0.63 0.47 13.91", "C 0.64 1.99 14.19", "C -1.89 2.00 14.19", "C 0.63 10.84 14.26", "C -1.89 10.84 14.26", "C -0.63 -0.16 14.53", "C 1.89 -0.16 14.54", "C -0.63 8.71 14.71", "C 1.89 8.71 14.72", "C -0.63 10.23 14.91", "C 1.89 10.23 14.92", "C -1.88 6.55 14.98", "C 0.63 6.56 14.99", "C 1.89 4.42 15.29", "C -1.88 8.07 15.31", "C 0.63 8.07 15.32", "C -0.63 4.41 15.33", "C 1.89 5.92 15.60", "C -0.63 5.92 15.61", "C 0.63 2.25 15.70", "C -1.89 2.25 15.70", "C 0.63 3.78 15.93", "C -1.89 3.78 15.93", "C -0.63 0.10 16.06", "C 1.89 0.10 16.06", "C -0.63 1.61 16.33", "C 1.89 1.61 16.33", "C -0.63 10.49 16.43", "C 1.89 10.49 16.43", "C -0.63 12.00 16.70", "C -3.15 12.00 16.70", "C -1.88 8.32 16.83", "C 0.63 8.32 16.83", "C -1.88 9.85 17.06", "C 0.63 9.85 17.06", "C 1.89 6.17 17.14", "C -0.63 6.17 17.16", "C 1.89 7.69 17.43", "C 0.63 4.03 17.44", "C -1.89 4.03 17.45", "C -0.63 7.68 17.47", "C 0.63 5.54 17.77", "C -1.89 5.54 17.78", "C -0.63 1.87 17.84", "C 1.89 1.87 17.85", "C -0.63 3.39 18.04", "C 1.89 3.39 18.05", "C 0.63 -0.26 18.22", "C -1.89 -0.26 18.22", "C 0.63 1.26 18.50", "C -1.89 1.26 18.50", "C -1.89 10.10 18.57", "C 0.62 10.10 18.57", "C 0.63 11.63 18.85", "C -1.89 11.63 18.85", "C 1.89 7.94 18.94", "C -0.63 7.93 19.03", "C -3.15 9.48 19.18", "C -0.63 9.46 19.20", "C 0.64 5.78 19.33", "C -1.89 5.79 19.34", "C -0.63 3.64 19.51", "C 1.89 3.63 19.52", "C 0.67 7.28 19.63", "C -1.92 7.31 19.64", "C -0.63 5.12 19.90", "C 1.89 5.11 19.90", "C 0.63 1.54 20.06", "C -1.89 1.53 20.06", "C -1.88 3.07 20.19", "C 0.63 3.08 20.20", "C 0.62 11.90 20.36", "C -1.88 11.89 20.37", "C -3.15 9.80 20.68", "C 1.88 0.90 20.68", "C -0.63 0.89 20.68", "C -0.64 9.70 20.70", "C -3.16 11.27 20.97", "C -0.62 11.23 20.98", "C 1.04 7.61 21.13", "C -2.29 7.67 21.16"]}, "notes_on_the_results": {"doubts": ["Few or none of the search's random starts led straight to this form, so a lower one may well exist.", "In r²SCAN, HSE06 and PBEsol the cleaved cell is spin-polarised."]}, "run_times": ["search for the boundary's low forms, on Tersoff's potential for silicon (in LAMMPS) and the learned potential PET-MAD, 2 runs: 1,370 to 1,594 s each on 16 vCPUs (AMD EPYC).", "search for the boundary's low forms, on Kumagai's potential for silicon (in LAMMPS) and the learned potential PET-MAD, 2 runs: 1,320 to 1,627 s each on 16 vCPUs (AMD EPYC, Intel Xeon).", "r²SCAN relaxation of the bulk, in our DFT code (2 atoms): 4 s on 16 vCPUs (AMD EPYC).", "r²SCAN relaxation of one form of the boundary, with single points of it and of the perfect crystal, in our DFT code, 3 runs (232 to 234 atoms): 51 to 154 s each on 32 vCPUs (Intel Xeon).", "r²SCAN relaxation of one form of the boundary, with single points of it and of the perfect crystal, in our DFT code, 2 runs (114 to 116 atoms): 56 to 61 s each on 16 vCPUs (AMD EPYC, Intel Xeon).", "r²SCAN single points of the bicrystal and the perfect crystal, in our DFT code (234 atoms): 267 s on 32 vCPUs (Intel Xeon).", "search for the weakest cut, on the learned potential PET-MAD (234 atoms): 307 s on 16 vCPUs (AMD EPYC).", "r²SCAN relaxation and single point of the cleaved cell, in our DFT code, 2 runs (234 atoms): 1,112 to 4,480 s each on 32 vCPUs (AMD EPYC, Intel Xeon).", "HSE06 relaxation of the bulk, in our DFT code (2 atoms): 16 s on 16 vCPUs (AMD EPYC).", "HSE06 single points of the bicrystal and the perfect crystal, in our DFT code (234 atoms): 61 s on one H100.", "HSE06 single point of the cleaved cell, in our DFT code (234 atoms): 204 s on one H100.", "PBEsol relaxation of the bulk, in our DFT code (2 atoms): 5 s on 16 vCPUs (AMD EPYC).", "PBEsol single points of the bicrystal and the perfect crystal, in our DFT code (234 atoms): 15 s on one H100.", "PBEsol single point of the cleaved cell, in our DFT code (234 atoms): 55 s on one H100.", "r²SCAN single points of the bicrystal and the perfect crystal, in our DFT code, 2 runs (232 to 234 atoms): 14 to 16 s each on one H100.", "search for the perfect crystal's weakest flat cut, on the learned potential PET-MAD (80 atoms): 130 s on 8 vCPUs (AMD EPYC).", "r²SCAN relaxation and single point of the cleaved cell, in our DFT code, 2 runs (80 atoms): 44 to 49 s each on one H100."]}